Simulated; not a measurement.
{"series": "Adsorption of the radicals CH3, NH2, OH and F on diamond(111), with one H on each top C atom", "what_changes": "the element", "about": "These values are gathered from the members' own records, and the series may have further members that aren't given here. A pair of members is compared in the methods that have both. The methods disagree on it if two put it in opposite orders, each by more than any stated margin, and it's otherwise too close to tell if one is within that margin. Signs are counted likewise. A percentage is null where the mean size is within the margin. Agreement between methods doesn't show that they're right.", "quantities": [{"quantity": "adsorption energy, in eV", "methods_and_checks": ["Plane-wave PAW DFT, with one adsorbate in a periodic slab's cell. A learned potential proposed the poses, r²SCAN+rVV10 relaxed the best, and the other functionals took its lowest structure, which they relaxed again on metals and left as it was elsewhere, so another form may be lower in them. Each value is for the lowest structure found in which the adsorbate stays whole, counted from the clean slab and the free adsorbate, and is negative for binding. A member that reacted in every start, or in effect in its lowest structure, is missing. Reactions weren't searched for and no barrier was calculated, so a member with no remark on a lower product may be only metastable too. Members can also differ in their cell, as each one's coverage shows, and unlike surfaces in their slab's thickness and in how fully they're ended."], "members": [{"member": "NH2", "note": "1.1 per nm²; no bond to the surface; the search also met a lower product of a reaction, at -0.66 eV in r²SCAN+rVV10; its class is unchecked against measurements", "r²SCAN+rVV10": -0.19, "rev-vdW-DF2": -0.23, "RPBE-D3": -0.21, "HSE06-D3": -0.15, "ωB97M-V": -0.14}, {"member": "F", "note": "1.1 per nm²; no bond to the surface; the search also met a lower product of a reaction, at -2.10 eV in r²SCAN+rVV10; its class is unchecked against measurements; its own record has a doubt", "r²SCAN+rVV10": -1.55, "rev-vdW-DF2": -1.92, "RPBE-D3": -1.82, "HSE06-D3": -0.9}], "agreement": {"margin": 0.05, "all methods": {"on_each_member's_sign": {"agree": 2, "disagree": 0}, "on_each_pair's_order": {"agree": 1, "disagree": 0}}, "rev-vdW-DF2 against r²SCAN+rVV10": {"on_each_member's_sign": {"agree": 2, "disagree": 0}, "on_each_pair's_order": {"agree": 1, "disagree": 0}, "mean_difference": -0.205, "mean_absolute_difference_as_percent_of_the_mean_size": 23.6, "mean_absolute_difference_in_changes_between_members_as_percent_of_their_mean_size": 24.3}, "RPBE-D3 against r²SCAN+rVV10": {"on_each_member's_sign": {"agree": 2, "disagree": 0}, "on_each_pair's_order": {"agree": 1, "disagree": 0}, "mean_difference": -0.145, "mean_absolute_difference_as_percent_of_the_mean_size": 16.7, "mean_absolute_difference_in_changes_between_members_as_percent_of_their_mean_size": 18.4}, "HSE06-D3 against r²SCAN+rVV10": {"on_each_member's_sign": {"agree": 2, "disagree": 0}, "on_each_pair's_order": {"agree": 1, "disagree": 0}, "mean_difference": 0.345, "mean_absolute_difference_as_percent_of_the_mean_size": 39.7, "mean_absolute_difference_in_changes_between_members_as_percent_of_their_mean_size": 44.9}}}]}